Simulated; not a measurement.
{"material": "Fm-3m K₂PdCl₆(111) on R-3m Bi₂Te₂Se(0001)", "family": "junctions of semiconductors and insulators", "design": {"substrate": "Bi2Te2Se", "film": "K2PdCl6", "fit": 1}, "method": "One abrupt interface between two stoichiometric slabs in vacuum, at 0 K, with the film strained to the substrate. Indices are on the axes of each space group's standard setting. Each crystal was relaxed beforehand in r²SCAN+rVV10 in VASP. The learned potential PET-MAD ranked its faces and endings, and with D3 chose the arrangement, and but for magnetic metals and some other magnets set the film's thinning and inner displacements and each slab's far face, which DFT holds as they are. r²SCAN+rVV10 in our DFT code (PAW, 480 eV, dipole correction) relaxed up to 6 Å on each side of the interface, and the same atoms of each slab alone, for up to three pairs of endings. The values are those of the pair with the highest work of separation less the cost of its two cuts, which is the potential's less what the bare slabs gain in DFT. Band edges are those of the unstrained bulk crystals in HSE06, plus any spin–orbit shift, lined up by the atoms' potentials in each slab's middle, and followed to the interface along any field there. The spin–orbit shifts of Bi₂Te₂Se are HSE06's own, on that build. They're how far the whole zone's edges move, against the mean potential, when the coupling is turned on. The spin–orbit shifts of K₂PdCl₆ are from r²SCAN in VASP.", "check_against_measurements": {"summary": "The valence offsets were compared with published measurements on 103 pairs, whatever face was measured, and the conduction offsets on 40, many of them derived from measured gaps. They were 0.91 and 0.93 eV off (root mean square). Half of the valence offsets were within 0.38 eV, but 19 missed by over 1 eV, and the worst by 3.9 eV. Sorted afterwards, those with a face that is said to be made neutral by a partly filled plane, or with a warning of a field, did no better than predicting no change, and those with a gap of over 6 eV were about 1.2 eV off. The work and the dipole are unchecked. About a fifth of the library was added after this comparison: most of its magnets, ordered alloys and semimetals, every crystal of over 24 atoms, and those with Pr, Nd or a noble gas.", "properties": {"valence offset": {"bar": "missed, with a mean error in a change of 0.92 eV, against a bar of 0.35 and 1.76 for predicting no change", "least_change_taken_as_resolved": "0.95 eV"}, "conduction offset": {"bar": "missed, with a mean error in a change of 0.70 eV, against a bar of 0.35 and 1.42 for predicting no change", "least_change_taken_as_resolved": "0.95 eV"}}}, "known_limit": "Our DFT code often warns that a k-mesh, which is shifted off Γ, lacks the crystal's symmetry. For 107 bulk crystals with that warning, the HSE06 gaps were within 0.1 eV of VASP's. Its effect on the slabs is untested.", "warnings": ["Nothing tests how far the two crystals would react in time, or whether this interface could be grown. Other faces, endings or oxygen contents can give very different values."], "caution": "Some of these results are doubtful; see the notes after them.", "substrate": {"formula": "Bi2Te2Se", "space_group": "R-3m", "lattice_lengths_A": [4.306, 4.306, 30.945], "face": "(0001)", "cells_in_the_ending": 1, "outer_planes_before_relaxing": "Te, Bi at 1.8 Å", "on_the_relaxed_bare_face": "each element's outermost atom lies at a depth of 0.0 Å for Te, 1.8 Å for Bi and 3.6 Å for Se", "hse06_gap_eV": 0.24, "r2scan_rvv10_gap_without_spin_orbit_coupling_eV": 0.54, "spin_orbit_coupling_included": true, "bare_ionisation_energy_eV": 5.41, "bare_electron_affinity_eV": 5.17}, "film": {"formula": "K2PdCl6", "space_group": "Fm-3m", "lattice_lengths_A": [9.62, 9.62, 9.62], "face": "(111)", "cells_in_the_ending": 1, "outer_planes_before_relaxing": "KCl₃, Pd at 1.4 Å, KCl₃ at 2.7 Å", "on_the_relaxed_bare_face": "each element's outermost atom lies at a depth of 0.0 Å for Cl, 0.2 Å for K and 1.4 Å for Pd", "note": "The lattice lengths are the unstrained crystal's, and the bare levels the strained film's.", "hse06_gap_eV": 2.14, "r2scan_rvv10_gap_without_spin_orbit_coupling_eV": 1.23, "spin_orbit_coupling_included": true, "bare_ionisation_energy_eV": 7.64, "bare_electron_affinity_eV": 5.5}, "fit": "3 cells of K₂PdCl₆(111) on 7 of Bi₂Te₂Se(0001), with [1-21] along [41-50], in 112.4 Å² and 213 atoms; the film is strained by −3.3% and −3.3% in the plane and +2.7% along its normal", "values": {"valence_offset_eV": -1.78, "conduction_offset_eV": 0.12, "work_of_separation_J_per_m2": 0.23, "shortest_distance_across_A": 3.47, "interface_dipole_eV": 0.45, "alignment": "between types I and II, as the two conduction edges are nearly level"}, "standard_errors": {"valence_offset_eV": 0.2, "conduction_offset_eV": 0.2, "interface_dipole_eV": 0.2}, "definitions": {"valence_offset_eV": "The film's valence edge less the substrate's.", "conduction_offset_eV": "The film's conduction edge less the substrate's.", "work_of_separation_J_per_m2": "The energy to part the interface into two relaxed slabs, with the film still strained.", "shortest_distance_across_A": "The shortest distance between an atom of the substrate and one of the film.", "interface_dipole_eV": "How far joining raises the film's levels against the substrate's, from where a common vacuum level puts them.", "standard_errors": "Rough allowances for tied endings, a field in a slab, charge in r²SCAN's bands or a semimetal's gap on the k-mesh. They aren't statistical, and leave out the method's own error."}, "search": ["the learned potential PET-MAD, with D3's dispersion, relaxed 32 placings, and has a work of separation of 0.27 J/m² for this one", "Bi₂Te₂Se ends, before relaxing and in one cell of its face, in Te, Bi at 1.8 Å", "K₂PdCl₆ ends, before relaxing and in one cell of its face, in KCl₃, Pd at 1.4 Å, KCl₃ at 2.7 Å"], "other_endings": [], "bonding": "shortest distance across 3.47 Å (Cl–Te, the film's atom first); contacts within 1.17 times their covalent radii and 0.7 Å of both atoms' shortest: K–Te 2.7 per nm² at 3.72–3.81 Å", "structure": {"cell_A": [[-2.153, 11.188, 0.0], [-8.613, -7.459, 0.0], [0.0, 0.0, 64.0]], "symbols": "Te Bi Se Bi Te Te Bi Se Bi Te Te Bi Se Bi Te Te Bi Se Bi Te Te Bi Se Bi Te Te Bi Se Bi Te Te Bi Se Bi Te Te Bi Se Bi Te Te Bi Se Bi Te Te Bi Se Bi Te Te Bi Se Bi Te Te Bi Se Bi Te Te Bi Se Bi Te Te Bi Se Bi Te Te Bi Se Bi Te Te Bi Se Bi Te Te Bi Se Bi Te Te Bi Se Bi Te Te Bi Se Bi Te Te Bi Se Bi Te Te Bi Se Bi Te K Cl Cl Cl Pd Cl Cl Cl K K Cl Cl Cl Pd Cl Cl Cl K K Cl Cl Cl Pd Cl Cl Cl K K Cl Cl Cl Pd Cl Cl Cl K K Cl Cl Cl Pd Cl Cl Cl K K Cl Cl Cl Pd Cl Cl Cl K K Cl Cl Cl Pd Cl Cl Cl K K Cl Cl Cl Pd Cl Cl Cl K K Cl Cl Cl Pd Cl Cl Cl K K Cl Cl Cl Pd Cl Cl Cl K K Cl Cl Cl Pd Cl Cl Cl K K Cl Cl Cl Pd Cl Cl Cl K", "substrate_atoms": 105, "positions_from_the_learned_potential_A": [[-6.45, -3.72, 6.51], [-4.3, -2.48, 8.27], [-6.45, -1.24, 10.12], [-4.31, 7.46, 11.96], [-4.31, -2.49, 13.72], [-6.46, -1.24, 16.82], [-4.31, 7.46, 18.58], [-4.31, -2.49, 20.43], [-6.46, -1.24, 22.27], [-4.31, -0.0, 24.03], [-4.31, -2.49, 27.13], [-6.46, -1.24, 28.89], [-6.45, -3.74, 30.7], [-4.33, -2.51, 32.59], [-6.47, -1.26, 34.32], [-8.6, 0.0, 6.51], [-6.45, 1.25, 8.27], [-8.61, 2.49, 10.12], [-4.31, 0.0, 11.96], [-6.46, 1.24, 13.72], [-8.61, 2.49, 16.82], [-4.31, 0.0, 18.58], [-6.46, 1.24, 20.43], [-8.61, 2.49, 22.27], [-6.46, 3.73, 24.03], [-6.46, 1.24, 27.13], [-8.61, 2.49, 28.89], [-8.61, 0.0, 30.68], [-6.48, 1.25, 32.58], [-8.63, 2.46, 34.33], [-4.3, 0.0, 6.51], [-2.15, 1.25, 8.27], [-4.3, 2.49, 10.12], [-0.0, 0.0, 11.96], [-2.15, 1.24, 13.72], [-4.31, 2.49, 16.82], [-0.0, 0.0, 18.58], [-2.15, 1.24, 20.43], [-4.31, 2.49, 22.27], [-2.15, 3.73, 24.03], [-2.15, 1.24, 27.13], [-4.31, 2.49, 28.89], [-4.3, -0.01, 30.71], [-2.15, 1.24, 32.59], [-4.32, 2.5, 34.32], [-6.45, 3.73, 6.51], [-4.3, 4.98, 8.27], [-6.45, 6.22, 10.12], [-2.15, 3.73, 11.96], [-4.31, 4.97, 13.72], [-6.46, 6.22, 16.82], [-2.15, 3.73, 18.58], [-4.31, 4.97, 20.43], [-6.46, 6.22, 22.27], [-4.31, 7.46, 24.03], [-4.31, 4.97, 27.13], [-6.46, 6.22, 28.89], [-6.48, 3.71, 30.7], [-4.31, 4.96, 32.58], [-6.43, 6.21, 34.33], [-10.76, 3.73, 6.51], [-8.61, 4.98, 8.27], [-8.61, -4.97, 10.12], [-6.46, 3.73, 11.96], [-8.61, 4.97, 13.72], [-8.61, -4.97, 16.82], [-6.46, 3.73, 18.58], [-8.61, 4.97, 20.43], [-8.61, -4.97, 22.27], [-6.46, -3.73, 24.03], [-8.61, 4.97, 27.13], [-8.61, -4.97, 28.89], [-0.01, 0.02, 30.7], [-8.62, 4.96, 32.61], [-8.62, -4.95, 34.32], [-2.14, 3.73, 6.51], [-8.61, -2.48, 8.27], [-2.15, 6.22, 10.12], [-6.46, -3.73, 11.96], [-8.61, -2.49, 13.72], [-2.15, 6.22, 16.82], [-6.46, -3.73, 18.58], [-8.61, -2.49, 20.43], [-2.15, 6.22, 22.27], [-8.61, -0.0, 24.03], [-8.61, -2.49, 27.13], [-2.15, 6.22, 28.89], [-2.16, 3.72, 30.68], [-8.64, -2.48, 32.58], [-2.17, 6.21, 34.32], [-4.3, 7.46, 6.51], [-2.15, 8.71, 8.27], [-2.15, -1.24, 10.12], [-8.61, 0.0, 11.96], [-2.15, 8.7, 13.72], [-2.15, -1.24, 16.82], [-8.61, 0.0, 18.58], [-2.15, 8.7, 20.43], [-2.15, -1.24, 22.27], [-0.0, -0.0, 24.03], [-2.15, 8.7, 27.13], [-2.15, -1.24, 28.89], [-4.31, 7.47, 30.68], [-2.17, 8.68, 32.58], [-2.15, -1.25, 34.32], [-8.12, 1.27, 57.32], [-3.8, 5.01, 57.47], [-4.89, 1.87, 57.49], [-7.06, 4.39, 57.48], [-2.37, 6.24, 56.13], [-9.58, 0.02, 54.75], [-8.48, 3.18, 54.73], [-6.29, 0.64, 54.74], [-5.25, 3.76, 54.63], [-2.38, 6.25, 51.82], [-6.66, 2.53, 51.74], [-5.6, 5.59, 51.75], [-3.48, 3.16, 51.74], [-5.25, 3.76, 50.38], [-3.84, 4.99, 49.02], [-4.89, 1.93, 49.01], [-7.01, 4.38, 49.02], [-8.12, 1.28, 48.94], [-5.25, 3.76, 46.12], [-9.53, 0.05, 46.04], [-8.47, 3.11, 46.05], [-6.35, 0.67, 46.04], [-8.12, 1.28, 44.68], [-6.71, 2.51, 43.31], [-7.76, -0.55, 43.3], [-9.88, 1.89, 43.31], [-2.38, 6.25, 43.23], [-8.1, 1.27, 40.51], [-3.78, 5.04, 40.2], [-4.87, 1.85, 40.23], [-7.04, 4.41, 40.4], [-8.83, 5.01, 39.05], [-9.54, 0.02, 37.45], [-8.47, 3.16, 37.69], [-6.29, 0.66, 37.47], [-5.29, 3.78, 37.78], [-1.66, 2.51, 57.32], [-5.95, -1.21, 57.47], [-7.04, -4.34, 57.49], [-9.21, -1.83, 57.48], [-4.53, 0.03, 56.13], [-3.12, 1.26, 54.75], [-2.02, 4.42, 54.73], [-8.44, -5.58, 54.74], [-7.4, -2.45, 54.63], [-4.53, 0.04, 51.82], [-8.81, -3.68, 51.74], [-7.76, -0.62, 51.75], [-5.63, -3.06, 51.74], [-7.4, -2.45, 50.38], [-5.99, -1.22, 49.02], [-7.05, -4.28, 49.01], [-9.17, -1.84, 49.02], [-1.66, 2.52, 48.94], [-7.4, -2.45, 46.12], [-3.07, 1.29, 46.04], [-2.01, 4.35, 46.05], [-8.5, -5.54, 46.04], [-1.66, 2.52, 44.68], [-8.86, -3.71, 43.31], [-1.3, 0.69, 43.3], [-3.42, 3.13, 43.31], [-4.53, 0.03, 43.23], [-1.66, 2.52, 40.52], [-5.93, -1.17, 40.24], [-7.03, -4.35, 40.42], [-9.25, -1.83, 40.22], [-2.37, 6.24, 38.8], [-3.09, 1.25, 37.48], [-2.02, 4.39, 37.43], [-8.49, -5.59, 37.74], [-7.39, -2.48, 37.8], [-5.97, 7.49, 57.32], [-10.26, 3.76, 57.47], [-2.73, 8.09, 57.49], [-2.75, -0.58, 57.48], [-8.83, 5.0, 56.13], [-7.43, 6.23, 54.75], [-4.17, -1.79, 54.73], [-4.14, 6.85, 54.74], [-3.09, 9.98, 54.63], [-8.84, 5.01, 51.82], [-4.5, 8.75, 51.74], [-1.3, 0.62, 51.75], [-9.94, 1.91, 51.74], [-3.09, 9.98, 50.38], [-10.3, 3.75, 49.02], [-2.74, 8.15, 49.01], [-2.71, -0.6, 49.02], [-5.97, 7.49, 48.94], [-3.09, 9.98, 46.12], [-7.38, 6.26, 46.04], [-4.17, -1.87, 46.05], [-4.2, 6.89, 46.04], [-5.96, 7.49, 44.68], [-4.56, 8.72, 43.31], [-5.61, 5.66, 43.3], [-5.58, -3.08, 43.31], [-8.84, 5.01, 43.23], [-5.95, 7.51, 40.49], [-10.22, 3.77, 40.43], [-2.72, 8.05, 40.21], [-2.77, -0.57, 40.25], [-4.52, 0.03, 38.84], [-7.44, 6.25, 37.66], [-4.17, -1.83, 37.48], [-4.14, 6.87, 37.41], [-3.06, 10.0, 37.81]], "relaxed_positions_A": [[-6.45, -3.72, 6.51], [-4.3, -2.48, 8.27], [-6.45, -1.24, 10.12], [-4.31, 7.46, 11.96], [-4.31, -2.49, 13.72], [-6.46, -1.24, 16.82], [-4.31, 7.46, 18.58], [-4.31, -2.49, 20.43], [-6.46, -1.24, 22.27], [-4.31, 0.0, 24.03], [-4.31, -2.49, 27.13], [-6.46, -1.24, 28.89], [-6.44, -3.75, 30.74], [-4.32, -2.5, 32.58], [-6.47, -1.26, 34.32], [-8.6, 0.0, 6.51], [-6.45, 1.25, 8.27], [-8.61, 2.49, 10.12], [-4.31, 0.0, 11.96], [-6.46, 1.24, 13.72], [-8.61, 2.49, 16.82], [-4.31, 0.0, 18.58], [-6.46, 1.24, 20.43], [-8.61, 2.49, 22.27], [-6.46, 3.73, 24.03], [-6.46, 1.24, 27.13], [-8.61, 2.49, 28.89], [-8.6, 0.0, 30.71], [-6.47, 1.25, 32.57], [-8.62, 2.45, 34.34], [-4.3, 0.0, 6.51], [-2.15, 1.25, 8.27], [-4.3, 2.49, 10.12], [0.0, 0.0, 11.96], [-2.15, 1.24, 13.72], [-4.31, 2.49, 16.82], [0.0, 0.0, 18.58], [-2.15, 1.24, 20.43], [-4.31, 2.49, 22.27], [-2.15, 3.73, 24.03], [-2.15, 1.24, 27.13], [-4.31, 2.49, 28.89], [-4.3, -0.01, 30.73], [-2.14, 1.25, 32.57], [-4.31, 2.5, 34.32], [-6.45, 3.73, 6.51], [-4.3, 4.98, 8.27], [-6.45, 6.22, 10.12], [-2.15, 3.73, 11.96], [-4.31, 4.97, 13.72], [-6.46, 6.22, 16.82], [-2.15, 3.73, 18.58], [-4.31, 4.97, 20.43], [-6.46, 6.22, 22.27], [-4.31, 7.46, 24.03], [-4.31, 4.97, 27.13], [-6.46, 6.22, 28.89], [-6.48, 3.72, 30.73], [-4.3, 4.98, 32.57], [-6.43, 6.21, 34.34], [-10.76, 3.73, 6.51], [-8.61, 4.98, 8.27], [-8.61, -4.97, 10.12], [-6.46, 3.73, 11.96], [-8.61, 4.97, 13.72], [-8.61, -4.97, 16.82], [-6.46, 3.73, 18.58], [-8.61, 4.97, 20.43], [-8.61, -4.97, 22.27], [-6.46, -3.73, 24.03], [-8.61, 4.97, 27.13], [-8.61, -4.97, 28.89], [0.0, 0.02, 30.74], [-8.61, 4.97, 32.61], [-8.63, -4.95, 34.33], [-2.14, 3.73, 6.51], [-8.61, -2.48, 8.27], [-2.15, 6.22, 10.12], [-6.46, -3.73, 11.96], [-8.61, -2.49, 13.72], [-2.15, 6.22, 16.82], [-6.46, -3.73, 18.58], [-8.61, -2.49, 20.43], [-2.15, 6.22, 22.27], [-8.61, 0.0, 24.03], [-8.61, -2.49, 27.13], [-2.15, 6.22, 28.89], [-2.16, 3.72, 30.71], [-8.63, -2.47, 32.57], [-2.16, 6.21, 34.31], [-4.3, 7.46, 6.51], [-2.15, 8.71, 8.27], [-2.15, -1.24, 10.12], [-8.61, 0.0, 11.96], [-2.15, 8.7, 13.72], [-2.15, -1.24, 16.82], [-8.61, 0.0, 18.58], [-2.15, 8.7, 20.43], [-2.15, -1.24, 22.27], [0.0, 0.0, 24.03], [-2.15, 8.7, 27.13], [-2.15, -1.24, 28.89], [-4.31, 7.47, 30.71], [-2.16, 8.68, 32.57], [-2.14, -1.25, 34.32], [-8.11, 1.27, 57.32], [-3.79, 5.01, 57.46], [-4.88, 1.87, 57.48], [-7.05, 4.39, 57.47], [-2.37, 6.24, 56.12], [-9.58, 0.01, 54.74], [-8.47, 3.18, 54.72], [-6.28, 0.64, 54.74], [-5.24, 3.76, 54.62], [-2.37, 6.25, 51.82], [-6.65, 2.53, 51.73], [-5.59, 5.59, 51.74], [-3.47, 3.16, 51.73], [-5.24, 3.76, 50.37], [-3.83, 4.99, 49.01], [-4.89, 1.93, 49.0], [-7.01, 4.37, 49.01], [-8.11, 1.28, 48.93], [-5.24, 3.76, 46.11], [-9.52, 0.05, 46.03], [-8.47, 3.1, 46.04], [-6.34, 0.67, 46.03], [-8.11, 1.28, 44.67], [-6.7, 2.51, 43.31], [-7.76, -0.56, 43.3], [-9.88, 1.89, 43.3], [-2.37, 6.25, 43.22], [-8.1, 1.27, 40.47], [-3.79, 5.04, 40.26], [-4.87, 1.86, 40.31], [-7.04, 4.4, 40.43], [-8.83, 5.01, 39.1], [-9.53, 0.02, 37.55], [-8.48, 3.17, 37.73], [-6.29, 0.67, 37.56], [-5.27, 3.78, 37.78], [-1.65, 2.51, 57.32], [-5.94, -1.21, 57.46], [-7.03, -4.35, 57.48], [-9.2, -1.83, 57.47], [-4.52, 0.03, 56.12], [-3.12, 1.26, 54.74], [-2.01, 4.42, 54.72], [-8.43, -5.58, 54.74], [-7.39, -2.46, 54.62], [-4.52, 0.03, 51.82], [-8.8, -3.68, 51.73], [-7.75, -0.62, 51.74], [-5.62, -3.06, 51.73], [-7.39, -2.45, 50.37], [-5.98, -1.22, 49.01], [-7.04, -4.28, 49.0], [-9.16, -1.84, 49.01], [-1.65, 2.52, 48.93], [-7.39, -2.45, 46.11], [-3.06, 1.29, 46.03], [-2.01, 4.35, 46.04], [-8.49, -5.54, 46.03], [-1.65, 2.52, 44.67], [-8.85, -3.71, 43.31], [-1.3, 0.69, 43.3], [-3.42, 3.13, 43.3], [-4.52, 0.03, 43.22], [-1.66, 2.52, 40.49], [-5.94, -1.18, 40.3], [-7.03, -4.34, 40.47], [-9.24, -1.83, 40.29], [-2.37, 6.25, 38.88], [-3.08, 1.25, 37.58], [-2.01, 4.39, 37.53], [-8.48, -5.58, 37.79], [-7.39, -2.48, 37.8], [-5.96, 7.49, 57.32], [-10.25, 3.76, 57.46], [-2.73, 8.09, 57.48], [-2.74, -0.59, 57.47], [-8.83, 5.0, 56.12], [-7.42, 6.23, 54.74], [-4.16, -1.79, 54.72], [-4.13, 6.85, 54.74], [-3.08, 9.98, 54.62], [-8.83, 5.01, 51.82], [-4.5, 8.75, 51.73], [-1.29, 0.62, 51.74], [-9.93, 1.91, 51.73], [-3.09, 9.98, 50.37], [-10.29, 3.75, 49.01], [-2.73, 8.15, 49.0], [-2.7, -0.6, 49.01], [-5.96, 7.49, 48.93], [-3.09, 9.98, 46.11], [-7.37, 6.26, 46.03], [-4.16, -1.87, 46.04], [-4.19, 6.89, 46.03], [-5.96, 7.49, 44.67], [-4.55, 8.72, 43.31], [-5.6, 5.66, 43.3], [-5.57, -3.08, 43.3], [-8.83, 5.01, 43.22], [-5.96, 7.5, 40.46], [-10.23, 3.76, 40.47], [-2.72, 8.06, 40.28], [-2.77, -0.58, 40.32], [-4.52, 0.03, 38.92], [-7.44, 6.25, 37.72], [-4.17, -1.82, 37.57], [-4.13, 6.87, 37.5], [-3.06, 9.99, 37.83]], "largest_force_eV_per_A": 0.014}, "notes_on_the_results": {"warnings": ["Spin–orbit coupling may close or invert Bi₂Te₂Se's gap, so its edges may be out by a few tenths of an eV.", "In r²SCAN's narrower gaps the two crystals' bands overlap, so charge that passes between them may make the offsets too small.", "The comparison with measurements had no search of the whole zone, and took every spin–orbit shift from r²SCAN, so it doesn't test how the edges of Bi₂Te₂Se are found here."]}, "run_times": ["structure search with the learned potential PET-MAD and D3 (213 atoms): 260 s on 16 vCPUs (AMD EPYC).", "r²SCAN+rVV10 potentials and edges of a bulk crystal in our DFT code, 2 runs (5 to 9 atoms): 6 to 8 s each on 16 vCPUs (AMD EPYC).", "HSE06 band edges of a bulk crystal in our DFT code, 2 runs (5 to 9 atoms): 10 s each on 16 vCPUs (AMD EPYC).", "r²SCAN+rVV10 relaxation of a slab in our DFT code, 3 runs (105 to 213 atoms): 31 to 736 s each on 16 vCPUs (AMD EPYC).", "r²SCAN+rVV10 single point of a slab in our DFT code, 3 runs (105 to 213 atoms): 41 to 322 s each on 16 vCPUs (AMD EPYC, Intel Xeon).", "HSE06 band edges of Bi₂Te₂Se, at listed points and over the zone, in our DFT code (5 atoms): 17 s on 16 vCPUs (Intel Xeon).", "HSE06 band edges of Bi₂Te₂Se over the zone, without and with spin–orbit coupling, each started from r²SCAN, in our DFT code (5 atoms): 172 s on 16 vCPUs (Intel Xeon).", "HSE06 band edges of K₂PdCl₆, at listed points and over the zone, in our DFT code (9 atoms): 15 s on 16 vCPUs (Intel Xeon)."]}